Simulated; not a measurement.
{"title": "Diffusion of Pd through Ti₂AlN, as an interstitial", "series": ["Guests in Ti₂AlN, between the sites", "Pd in conducting nitrides, between the sites"], "method": "Plane-wave PAW DFT in our DFT code, in a neutral periodic cell of the ideal crystal, of fixed size, at 0 K, with no zero-point energy or spin–orbit coupling. The learned potential PET-OMat-S 1.0 proposed starting structures, and gives none of the values. r²SCAN relaxed them with quicker settings: a 2×2×2 k-mesh, a smearing of 0.2 eV, coarser grids, larger cores for a host's late metals, and plane waves that fade out around 390 eV. r²SCAN's energies are single points at those structures, on a 6×6×5 mesh (interpolated from a coarser one) with that cutoff at 510 eV and a search for lower electronic and magnetic states, and are extrapolated from a smearing of 0.1 eV to none. PBEsol, RPBE and optB86b-vdW gave single points on the coarse mesh, with spin only where r²SCAN has moments and with those structures stretched to each one's own lattice, and take r²SCAN's correction for the mesh.", "search": "The potential found 21 forms and tried 59 paths between them. r²SCAN then made 22 relaxations, screened the saddles that could matter by single points, and made 14 climbing-image elastic bands, from bent starts. No saddle's vibrations were calculated. The search lets the guest push out a host atom that stays near, but adds no other defect to the ideal crystal. This is diffusion through the perfect lattice, while in a real film grain boundaries are often much faster.", "definitions": "The migration barrier is the highest saddle of the lowest path found on which the guest can travel without end, over the defect's lowest form. The highest saddle over the guest's own element is the solution energy plus the barrier. The guest comes from face-centred cubic Pd. A relaxation volume is by how much the defect would swell the crystal at a fixed shape (which the bulk modulus also assumes), and directions are on the conventional cell's three axes.", "known_errors": "Interstitials' barriers in compounds haven't been checked against measurements. In tests, a final mesh 1.6 times as dense moved 9 barriers by 0.01 eV on average (0.4% of their size, and 0.03 eV at most), and 21 vacancies' formation energies by 0.03 eV on average (1.4% of their size, and 0.13 eV at most). Cells of twice the size moved 14 barriers by 0.09 eV on average (3.0% of their size, and 0.39 eV at most), and 12 vacancies' formation energies by 0.07 eV on average (2.3% of their size, and 0.29 eV at most). VASP in our DFT code's place moved 7 barriers by 0.01 eV on average (0.3% of their size, and 0.02 eV at most), and 4 vacancies' formation energies by 0.01 eV on average (0.3% of their size, and 0.02 eV at most). The search can miss a lower path or form. Of 53 routes that a test searched again, twice as hard and with other potentials, 4 ended with a saddle or a resting form over 0.1 eV lower, and 2 with one that much higher, by up to 23% of the barrier. ", "host": {"name": "Ti₂AlN", "structure": "layered MAX phase", "space_group": "P6_3/mmc (194)", "r²SCAN lattice constants, Å": [2.977, 2.977, 13.621], "r²SCAN bulk modulus, GPa": 167, "supercell": "128 sites, at least 11.91 Å from their images", "formation energy, eV per atom": {"r²SCAN": -1.3, "PBEsol": -1.29, "RPBE": -1.07, "optB86b-vdW": -1.28}, "r²SCAN mean Bader charges, e": {"Ti": 1.36, "Al": -0.84, "N": -1.88}}, "values": {"migration barrier, eV": {"r²SCAN": 0.37, "PBEsol": 0.38, "RPBE": 0.35, "optB86b-vdW": 0.36}, "solution energy, eV": {"r²SCAN": 0.73, "PBEsol": 0.77, "RPBE": 0.73, "optB86b-vdW": 0.75}, "highest saddle over the guest's own element, eV": {"r²SCAN": 1.1, "PBEsol": 1.15, "RPBE": 1.08, "optB86b-vdW": 1.11}, "directions": "That barrier is for travel within the (0 0 1) plane or any equivalent.", "migration barrier in all three dimensions (an upper bound), eV": {"r²SCAN": 9.35, "PBEsol": 9.25, "RPBE": 8.77, "optB86b-vdW": 9.08}, "agreement": "r²SCAN, PBEsol, RPBE and optB86b-vdW put the migration barrier from 0.35 to 0.38 eV, a spread of 8% of r²SCAN's value."}, "rates": {"about": "Each is log₁₀ of a rate in s⁻¹, as ν exp(−E/kT) with that functional's energy. ν is 1.3 THz, the frequency in a sine-shaped well of the limiting hop's r²SCAN height, length and mass. That leaves out the entropy and the number of equivalent hops, which can add two or more decades, and an error of 0.1 eV is 0.75 decades at 400 °C.", "one interstitial's passages over the highest saddle": {"100 °C": {"r²SCAN": 7.2, "PBEsol": 6.9, "RPBE": 7.4, "optB86b-vdW": 7.3}, "400 °C": {"r²SCAN": 9.4, "PBEsol": 9.3, "RPBE": 9.5, "optB86b-vdW": 9.4}, "800 °C": {"r²SCAN": 10.4, "PBEsol": 10.3, "RPBE": 10.5, "optB86b-vdW": 10.4}}}, "the lowest form, in r²SCAN": {"form": "The guest lies off the sites, 1.71 Å from the nearest.", "guest's nearest atoms' distances, Å": {"Al": [2.24, 2.24, 2.25], "Ti": [2.82, 2.82, 2.82, 2.82, 2.83, 2.83]}, "guest's Bader charge, e": -3.09, "guest's Bader volume, Å³": 26.9, "guest's moment, μB": 0.0, "relaxation volume, Å³": 14.7, "atoms around the guest (x y z from it, Å)": "Al -1.93 1.14 0.00; Al 0.03 -2.24 0.00; Al 1.95 1.13 0.00; Ti -1.49 -0.86 -2.24; Ti -1.49 -0.86 2.24; Ti 1.50 -0.86 -2.23; Ti 0.01 1.73 -2.23; Ti 1.50 -0.86 2.24; Ti 0.01 1.73 2.24; N 0.01 0.01 -3.39; N 0.01 0.01 3.40; Al -3.00 -1.73 0.00; Al 3.03 -1.74 0.00; Al 0.01 3.49 0.00"}, "the highest saddle, in r²SCAN": {"on a hop in which": "the guest moves 3.0 Å", "guest's nearest atoms' distances, Å": {"Al": [2.23, 2.48, 2.48], "Ti": [2.54, 2.54]}, "guest's moment, μB": 0.0, "relaxation volume, Å³": 14.1, "atoms around the guest (x y z from it, Å)": "Al -1.94 1.11 0.00; Al 2.46 0.34 0.00; Al 0.91 -2.31 0.00; Ti 0.91 -0.54 2.31; Ti 0.91 -0.54 -2.31; Al 0.85 2.88 0.00; Al -2.08 -2.21 0.00; Ti -0.65 2.08 2.24; Ti -0.65 2.08 -2.24; Ti -2.14 -0.50 2.23; Ti -2.14 -0.50 -2.23"}, "path": {"about": "Energies here are r²SCAN's with the quicker settings, over form A, which is the lowest with the final ones. These hops can be repeated without end, and each round advances the guest by 2.98 Å along [1 1 0] on average.", "forms": {"A": {"energy, eV": 0.0, "form": "The guest lies off the sites, 1.71 Å from the nearest."}}, "hops": [{"from": "A", "to": "A", "in which": "the guest moves 3.0 Å", "top, eV": 0.35}]}, "run_times": ["r²SCAN relaxation of the perfect supercell, in our DFT code (128 atoms): 70 s on 16 vCPUs (AMD EPYC).", "r²SCAN single points at the full cutoff, on the fine mesh with a search for lower electronic states, and on the coarse mesh, in our DFT code (128 atoms): 373 s on 32 vCPUs (AMD EPYC).", "single points in PBEsol, RPBE, optB86b-vdW, in our DFT code (128 atoms): 147 s on 8 vCPUs (AMD EPYC).", "relaxations of a reference crystal or molecule in each functional, in our DFT code, 10 runs (1 to 8 atoms): 6 to 39 s each on 8 vCPUs (AMD EPYC, Intel Xeon).", "a search for forms and paths with the learned potential PET-OMat-S 1.0, which only proposes structures (129 atoms): 2,106 s on 8 vCPUs (AMD EPYC).", "a stretch of the search for the lowest path, which is many r²SCAN relaxations and elastic bands, in our DFT code (129 atoms): 361 s on one H100.", "r²SCAN single points at the full cutoff, on the fine mesh with a search for lower electronic states, and on the coarse mesh, in our DFT code, 3 runs (129 atoms): 38 to 49 s each on one H100.", "single points in PBEsol, RPBE, optB86b-vdW, in our DFT code (129 atoms): 23 s on one H100."]}